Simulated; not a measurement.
{"formula": "Fr3LaSb2O6", "space_group": "P-3m1", "property": "band gap", "method": {"name": "HSE06, without phonons or spin–orbit coupling, but for the values that name the coupling", "program": "dft", "known_error": "In our tests on 31 oxides and halides of Zn, Cd, Ga, In, Ge, Sn or Sb, HSE06's gap was nearly always narrower than the measured one, by 0.55 eV on average."}, "notes": ["The change that spin–orbit coupling makes to the gap is from HSE06 made self-consistent with it.", "The remaining notes are on the crystal's structure and ground state.", "Nearly all the compounds of Fr from which the hull is built are copies of like elements' compounds, so a missing competing phase is likelier than usual."], "structure": {"cell": {"a": 6.466, "c": 8.125}, "sites": [["Fr", "1a", 0, 0, 0], ["Fr", "2d", "1/3", "2/3", 0.3241], ["La", "1b", 0, 0, 0.5], ["Sb", "2d", "1/3", "2/3", 0.7812], ["O", "6i", 0.179, 0.821, 0.6708]], "relaxed_in": "r²SCAN", "starting_structure": "a guess, made by putting other elements into another crystal's structure, with its cell estimated from like compounds, by learned potentials and a fit to DFT's volumes"}, "values": {"band_gap_eV": 3.99, "gap_type": "indirect", "valence_top_at": "Γ", "conduction_bottom_at": "K", "least_direct_gap_eV": 4.06, "least_direct_gap_at": "Γ", "band_gap_with_spin_orbit_eV": 3.98, "gap_type_with_spin_orbit": "indirect, but nearly direct", "least_direct_gap_with_spin_orbit_eV": 4.01}, "ground_state": {"method": "r²SCAN", "program": "dft", "energy_above_hull_meV_per_atom": 0, "band_gap_eV": 3.36, "band_gap_with_spin_orbit_eV": 3.35, "magnetic_order": "none"}, "run_times": {"this_property": ["HSE06 single point with band energies, 2 runs (12 atoms, 18 k-points): 9 s (bands at 4 k-points) and 12 s (bands at 1 k-point) on 16 vCPUs.", "HSE06+SOC single point with band energies (12 atoms, 18 k-points, bands at 1 k-point): 7.9 min on 32 vCPUs (Intel Xeon).", "Together these used 4.3 vCPU-hours."]}}